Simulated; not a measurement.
{"series": "Diffusion of W along the (10-11)[1-210] symmetric tilt boundary of metals", "what_changes": "the host", "about": "These values are gathered from the members' own records, and the series may have further members that aren't given here. A pair of members is compared in the methods that have both. The methods disagree on it if two put it in opposite orders, each by more than any stated margin, and it's otherwise too close to tell if one is within that margin. Signs are counted likewise. A percentage is null where the mean size is within the margin. Agreement between methods doesn't show that they're right.", "quantities": [{"quantity": "activation energy in the easiest direction, in eV", "methods_and_checks": [{"for": ["Co (hcp)"], "about": "Each activation energy counts from the lowest state in its own cell, so a boundary that binds the mover can have a higher one than the crystal and still carry more. H, B, C, N and O were made to travel only as interstitials. This sort missed its lab check, of activation energies in metals. Differences between guests in one metal were off by 0.41 eV, or 148% of their measured size. Differences between metals' self-diffusion were off by 0.50 eV, or 54% of their measured size. Most guests' measurements are of the triple product, which includes segregation, and were compared with the route's top over the guest in the perfect crystal. The median of three of our higher-energy boundaries stood for a polycrystal. Each was taken in its easiest direction, though a real polycrystal needs the harder ones too."}, {"for": ["Ru (hcp)"], "about": "r²SCAN forms and saddles in the DFT code, from a learned potential's search, with the other methods as single points on those structures, scaled to their own lattices. They're at 0 K, with one defect in a small periodic cell. Each activation energy counts from the lowest state in its own cell, so a boundary that binds the mover can have a higher one than the crystal and still carry more. H, B, C, N and O were made to travel only as interstitials. This sort missed its lab check, of activation energies in metals. Differences between guests in one metal were off by 0.41 eV, or 148% of their measured size. Differences between metals' self-diffusion were off by 0.50 eV, or 54% of their measured size. Most guests' measurements are of the triple product, which includes segregation, and were compared with the route's top over the guest in the perfect crystal. The median of three of our higher-energy boundaries stood for a polycrystal. Each was taken in its easiest direction, though a real polycrystal needs the harder ones too."}], "members": [{"member": "Co (hcp)"}, {"member": "Ru (hcp)", "r²SCAN": 4.0, "PBEsol": 4.24, "RPBE": 3.76}]}, {"quantity": "segregation energy of the lowest state, in eV (negative where it's bound)", "methods_and_checks": [{"for": ["Co (hcp)"], "about": "Each activation energy counts from the lowest state in its own cell, so a boundary that binds the mover can have a higher one than the crystal and still carry more. H, B, C, N and O were made to travel only as interstitials. This sort missed its lab check, of activation energies in metals. Differences between guests in one metal were off by 0.41 eV, or 148% of their measured size. Differences between metals' self-diffusion were off by 0.50 eV, or 54% of their measured size. Most guests' measurements are of the triple product, which includes segregation, and were compared with the route's top over the guest in the perfect crystal. The median of three of our higher-energy boundaries stood for a polycrystal. Each was taken in its easiest direction, though a real polycrystal needs the harder ones too."}, {"for": ["Ru (hcp)"], "about": "r²SCAN forms and saddles in the DFT code, from a learned potential's search, with the other methods as single points on those structures, scaled to their own lattices. They're at 0 K, with one defect in a small periodic cell. Each activation energy counts from the lowest state in its own cell, so a boundary that binds the mover can have a higher one than the crystal and still carry more. H, B, C, N and O were made to travel only as interstitials. This sort missed its lab check, of activation energies in metals. Differences between guests in one metal were off by 0.41 eV, or 148% of their measured size. Differences between metals' self-diffusion were off by 0.50 eV, or 54% of their measured size. Most guests' measurements are of the triple product, which includes segregation, and were compared with the route's top over the guest in the perfect crystal. The median of three of our higher-energy boundaries stood for a polycrystal. Each was taken in its easiest direction, though a real polycrystal needs the harder ones too."}], "members": [{"member": "Co (hcp)"}, {"member": "Ru (hcp)", "r²SCAN": -0.21, "PBEsol": -0.24, "RPBE": -0.19}]}, {"quantity": "activation energy in the easiest direction less the perfect crystal's, in eV", "methods_and_checks": [{"for": ["Co (hcp)"], "about": "Each activation energy counts from the lowest state in its own cell, so a boundary that binds the mover can have a higher one than the crystal and still carry more. H, B, C, N and O were made to travel only as interstitials. This sort missed its lab check, of activation energies in metals. Differences between guests in one metal were off by 0.41 eV, or 148% of their measured size. Differences between metals' self-diffusion were off by 0.50 eV, or 54% of their measured size. Most guests' measurements are of the triple product, which includes segregation, and were compared with the route's top over the guest in the perfect crystal. The median of three of our higher-energy boundaries stood for a polycrystal. Each was taken in its easiest direction, though a real polycrystal needs the harder ones too."}, {"for": ["Ru (hcp)"], "about": "r²SCAN forms and saddles in the DFT code, from a learned potential's search, with the other methods as single points on those structures, scaled to their own lattices. They're at 0 K, with one defect in a small periodic cell. Each activation energy counts from the lowest state in its own cell, so a boundary that binds the mover can have a higher one than the crystal and still carry more. H, B, C, N and O were made to travel only as interstitials. This sort missed its lab check, of activation energies in metals. Differences between guests in one metal were off by 0.41 eV, or 148% of their measured size. Differences between metals' self-diffusion were off by 0.50 eV, or 54% of their measured size. Most guests' measurements are of the triple product, which includes segregation, and were compared with the route's top over the guest in the perfect crystal. The median of three of our higher-energy boundaries stood for a polycrystal. Each was taken in its easiest direction, though a real polycrystal needs the harder ones too."}], "members": [{"member": "Co (hcp)"}, {"member": "Ru (hcp)", "r²SCAN": -1.27, "PBEsol": -1.31, "RPBE": -1.15}]}, {"quantity": "activation energy of that mover's dilute flux in the easiest direction less the perfect crystal's, in eV (with the segregation energy counted)", "methods_and_checks": [{"for": ["Co (hcp)"], "about": "Each activation energy counts from the lowest state in its own cell, so a boundary that binds the mover can have a higher one than the crystal and still carry more. H, B, C, N and O were made to travel only as interstitials. This sort missed its lab check, of activation energies in metals. Differences between guests in one metal were off by 0.41 eV, or 148% of their measured size. Differences between metals' self-diffusion were off by 0.50 eV, or 54% of their measured size. Most guests' measurements are of the triple product, which includes segregation, and were compared with the route's top over the guest in the perfect crystal. The median of three of our higher-energy boundaries stood for a polycrystal. Each was taken in its easiest direction, though a real polycrystal needs the harder ones too."}, {"for": ["Ru (hcp)"], "about": "r²SCAN forms and saddles in the DFT code, from a learned potential's search, with the other methods as single points on those structures, scaled to their own lattices. They're at 0 K, with one defect in a small periodic cell. Each activation energy counts from the lowest state in its own cell, so a boundary that binds the mover can have a higher one than the crystal and still carry more. H, B, C, N and O were made to travel only as interstitials. This sort missed its lab check, of activation energies in metals. Differences between guests in one metal were off by 0.41 eV, or 148% of their measured size. Differences between metals' self-diffusion were off by 0.50 eV, or 54% of their measured size. Most guests' measurements are of the triple product, which includes segregation, and were compared with the route's top over the guest in the perfect crystal. The median of three of our higher-energy boundaries stood for a polycrystal. Each was taken in its easiest direction, though a real polycrystal needs the harder ones too."}], "members": [{"member": "Co (hcp)"}, {"member": "Ru (hcp)", "r²SCAN": -1.48, "PBEsol": -1.55, "RPBE": -1.34}]}]}